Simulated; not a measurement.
{"property": "local vibrational modes of a defect", "host": "silicon", "formula": "Si", "defect": "an interstitial N", "symbol": "N_i", "charge": "0", "space_group_of_the_host": "Fd-3m", "series": ["Local modes of an interstitial atom in silicon", "Local modes of N_i in silicon, by charge", "Local modes of N_i(0) across hosts"], "method": "Every value is calculated by DFT, and not measured, in the plane-wave PAW program VASP 6.6.1, and is in the meta-GGA r²SCAN unless it's under another method's name. The cell has 216 sites, on the lattice of r²SCAN in our DFT code, with one mean-value k-point, a cutoff of 500 eV and the PAW files N_GW_new and Si. Each run began with a rough one in PBEsol. The form and spin that it starts from were the lowest at this charge in HSE06, in a search of many sites, shapes and spins in our DFT code, on an earlier build, in which this charge is stable for some Fermi levels. That leaves out states whose carrier spreads into the host's bands. Such a search misses a lower form in about 4% of cases. r²SCAN relaxed that start, and moved the light atom (N#1) by ±0.02 Å along three axes. The other force constants began as the perfect supercell's in r²SCAN, with guessed springs for new bonds. Those that a local mode needs were then calculated, by further moves along it, until at least 95% of it lay along calculated moves. That analysis is by our own code. To compare methods, r²SCAN, the screened hybrid HSE06 and the GGAs PBEsol and RPBE were each set to relax the defect in a cell of 64 sites with one k-point, and to move it there along the highest of those modes, up to three (only the highest of a degenerate set), allowing for a small change in their shape. All keep that one lattice. Each method's own would change its values. There is no dispersion term, spin–orbit coupling, temperature or zero-point expansion of the lattice.", "lab_check": "For modes of heavier atoms, r²SCAN passed a check against 45 measured lines in semiconductors, with none in an oxide. It found no mode for one. Its harmonic values of the rest were 2.0% off on average and 9% at worst, and its changes between defects in one host were 8% off, with the right sign in 269 of the 270 that were over 3%. HSE06 was about 2% off, and PBEsol and RPBE 3 to 4% too low. Over both H and heavier atoms, 45 isotope shifts were 4.6% off. Most of the measured lines were read in abstracts, reviews and tables, and no mode in a gap of the host's bands was among them.", "known_error": "In four defects in silicon, a 2×2×2 k-mesh changed the local modes in this cell by at most 1.3%. But it changed the two of H beside Pt by 6% and 25%, and H beside Ag didn't converge on it, so a defect with a deep level and a soft bond can be much further off. Harder PAW files at 950 eV changed 115 defects' modes by 0.5% on average and 7% at most. Moving every atom changed three defects' by at most 0.2%. A mode near a band's edge can count as local in one cell and not in another, and one can be missed if it's weakly localised, above all in a gap, or if it lies mostly on a displaced neighbour. Under 1,000 cm⁻¹ HSE06's values, which come from its forces, are now and then rough. ", "definitions": "A local mode here lies outside the perfect crystal's phonon bands (over 1% above their top, or in a gap and 2.5% clear of them), and has at least 30% of its kinetic energy on the light atoms and their neighbours. The defect's other atoms may have modes of their own, which are given apart, and only where they were calculated and lie over 2% above the bands. The point group is that of the atoms within about 3 Å of the defect, to 0.05 Å. Modes that it makes degenerate are given as one, at their mean, since the cell's shape and its k-points can split them, and can lower the point group too. Wavenumbers are harmonic unless they're called anharmonic, and are for each element's commonest isotope. Whether a mode shows in infrared absorption or Raman scattering isn't calculated. A light atom's force constants and own wavenumbers are with every other atom held, along its three principal axes, and aren't lines of a spectrum. Its quartiles are those of the wavenumbers among which its kinetic energy along that axis is shared once all atoms move. Inside the host's bands these are rough, since they rest mostly on the perfect crystal's force constants, and are no sharp lines. A small v is a vacancy.", "structure_in_r²SCAN": {"shape": "One N lies between the sites, with 3 Si at 1.73 to 1.78 Å.", "point_group": "Cs", "atoms_Å": {"N#1": "0.000 0.000 0.000", "Si#2": "0.248 -0.236 1.691", "Si#3": "-1.187 1.190 -0.530", "Si#4": "1.195 -1.190 -0.559", "Si#5": "1.471 1.451 2.628", "Si#6": "-1.438 -1.467 2.626"}, "largest_force_left_eV/Å": 0.009}, "electrons_in_r²SCAN": {"net_spin_μB": 1, "moments_in_the_atoms'_spheres_μB": {"Si#2": 0.17}, "least_gap_within_one_spin_at_the_k_point_eV": 0.73, "energies_of_other_net_spins_above_it_unrelaxed_with_64_sites_and_one_k_point_eV": {"3 μB": 1.28}}, "top_of_the_host's_phonon_bands_in_r²SCAN": "519 cm⁻¹, from the force constants of a perfect cell of 216 sites.", "local_modes": [{"r²SCAN_wavenumber_cm⁻¹": 888, "degeneracy": 1, "lies": "71% above the host's phonon bands", "shares_of_its_kinetic_energy": {"N#1": 0.77, "Si#2": 0.14, "Si#3": 0.06, "Si#4": 0.04}, "moves_for_a_longest_of_1": {"N#1": "0.55 -0.55 0.62", "Si#2": "-0.04 0.03 -0.30", "Si#3": "-0.13 0.13 -0.07", "Si#4": "-0.10 0.10 0.05"}, "changes_of_bonds_with_those_moves": {"N#1–Si#2": -1.06, "N#1–Si#3": 1.13, "N#1–Si#4": -0.7}, "direction_of_N#1's_move": "3° from a ⟨111⟩ direction", "isotopes_in_r²SCAN": [{"change": "¹⁵N in place of ¹⁴N at N#1", "wavenumber_cm⁻¹": 865, "shift_cm⁻¹": -22.8}, {"change": "³⁰Si in place of ²⁸Si at Si#2", "wavenumber_cm⁻¹": 884, "shift_cm⁻¹": -3.9}], "by_method_with_64_sites_and_one_k_point_cm⁻¹": {"r²SCAN": 901, "HSE06": 906, "PBEsol": 881, "RPBE": 875}, "methods'_range_as_%_of_their_mean": 3.5}, {"r²SCAN_wavenumber_cm⁻¹": 772, "degeneracy": 1, "lies": "49% above the host's phonon bands", "shares_of_its_kinetic_energy": {"N#1": 0.73, "Si#2": 0.14, "Si#4": 0.08, "Si#3": 0.04}, "moves_for_a_longest_of_1": {"N#1": "-0.47 0.47 0.75", "Si#2": "-0.03 0.03 -0.31", "Si#3": "0.12 -0.12 0.03", "Si#4": "0.14 -0.14 -0.11"}, "changes_of_bonds_with_those_moves": {"N#1–Si#2": -0.92, "N#1–Si#3": -0.57, "N#1–Si#4": 1.09}, "direction_of_N#1's_move": "14° from a ⟨111⟩ direction", "isotopes_in_r²SCAN": [{"change": "¹⁵N in place of ¹⁴N at N#1", "wavenumber_cm⁻¹": 753, "shift_cm⁻¹": -19.0}], "by_method_with_64_sites_and_one_k_point_cm⁻¹": {"r²SCAN": 757, "HSE06": 774, "PBEsol": 743, "RPBE": 735}, "methods'_range_as_%_of_their_mean": 5.2}, {"r²SCAN_wavenumber_cm⁻¹": 545, "degeneracy": 1, "lies": "5% above the host's phonon bands", "motion": "It's mostly a motion of other atoms, with under a tenth of its kinetic energy on N#1.", "shares_of_its_kinetic_energy": {"Si#2": 0.47, "Si#5": 0.23, "Si#6": 0.22}, "moves_for_a_longest_of_1": {"N#1": "-0.08 -0.08 0.02", "Si#2": "0.71 0.71 0.02", "Si#5": "-0.29 -0.62 -0.12", "Si#6": "-0.62 -0.27 0.11"}, "isotopes_in_r²SCAN": [{"change": "³⁰Si in place of ²⁸Si at Si#2", "wavenumber_cm⁻¹": 536, "shift_cm⁻¹": -8.3}], "by_method_with_64_sites_and_one_k_point_cm⁻¹": {"r²SCAN": 542, "HSE06": 547, "PBEsol": 524, "RPBE": 531}, "methods'_range_as_%_of_their_mean": 4.4}, {"r²SCAN_wavenumber_cm⁻¹": 525, "degeneracy": 1, "lies": "1% above the host's phonon bands", "motion": "It's mostly a motion of other atoms, with under a tenth of its kinetic energy on N#1.", "shares_of_its_kinetic_energy": {"Si#3": 0.17, "Si#4": 0.12, "Si#2": 0.05}, "moves_for_a_longest_of_1": {"N#1": "0.02 0.03 0.37", "Si#2": "-0.01 -0.08 0.54", "Si#3": "-0.69 0.50 -0.53", "Si#4": "0.41 -0.58 -0.45", "Si#5": "-0.02 -0.09 -0.19", "Si#6": "0.17 0.04 -0.22"}, "changes_of_bonds_with_those_moves": {"N#1–Si#2": 0.18, "N#1–Si#3": 1.06, "N#1–Si#4": 0.93}}], "light_atoms_in_r²SCAN": [{"atom": "N#1", "neighbours_Å": {"Si#2": 1.725, "Si#3": 1.762, "Si#4": 1.777}, "principal_axes": [{"axis": "0.59 -0.59 0.54", "force_constant_eV/Å²": 31.9, "own_wavenumber_cm⁻¹": 788, "quartiles_cm⁻¹": [890, 890, 890]}, {"axis": "-0.39 0.39 0.84", "force_constant_eV/Å²": 23.5, "own_wavenumber_cm⁻¹": 675, "quartiles_cm⁻¹": [470, 770, 770]}, {"axis": "0.71 0.71 0.00", "force_constant_eV/Å²": 3.72, "own_wavenumber_cm⁻¹": 269, "quartiles_cm⁻¹": [220, 270, 300]}]}], "bonds_by_method_with_64_sites_and_one_k_point_Å": {"mean from N#1 to Si#2, Si#3 and Si#4": {"r²SCAN": 1.753, "HSE06": 1.751, "PBEsol": 1.759, "RPBE": 1.765}}, "host_crystal": {"primitive_cell_Å": ["0.0000 2.7221 -2.7221", "-2.7221 -2.7221 0.0000", "0.0000 2.7221 2.7221"], "supercell_matrices": {"216 sites": [[-3, -6, -3], [-3, 0, 3], [-3, 0, -3]], "64 sites": [[-2, -4, -2], [-2, 0, 2], [-2, 0, -2]]}}, "run_times": ["r²SCAN relaxation, force constants and local modes, in VASP, in the main cell (217 atoms): 13,793 s on 32 vCPUs (AMD EPYC).", "r²SCAN relaxation and displacements, in VASP, in the small cell (65 atoms): 1,066 s on 16 vCPUs (AMD EPYC).", "HSE06 relaxation and displacements, in VASP, in the small cell (65 atoms): 975 s on 32 vCPUs (Intel Xeon).", "PBEsol relaxation and displacements, in VASP, in the small cell (65 atoms): 344 s on 16 vCPUs (AMD EPYC).", "RPBE relaxation and displacements, in VASP, in the small cell (65 atoms): 493 s on 16 vCPUs (AMD EPYC).", "r²SCAN single point at another spin, in VASP, in the small cell (65 atoms): 63 s on 16 vCPUs (AMD EPYC)."]}